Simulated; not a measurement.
{"material": "Pm-3m HoMg(110) on Pca2₁ ZrO₂(210)", "family": "metals on semiconductors and insulators", "design": {"substrate": "ZrO2 Pca2_1", "film": "HoMg", "fit": 1}, "method": "One abrupt interface between two stoichiometric slabs in vacuum, at 0 K, with the film strained to the substrate. Indices are on the axes of each space group's standard setting. Each crystal was relaxed beforehand in r²SCAN+rVV10 in VASP. The learned potential PET-MAD ranked its faces and endings, and with D3 chose the arrangement, and but for magnetic metals and some other magnets set the film's thinning and inner displacements and each slab's far face, which DFT holds as they are. r²SCAN+rVV10 in our DFT code (PAW, 480 eV, dipole correction) relaxed up to 6 Å on each side of the interface, and the same atoms of each slab alone, for up to three pairs of endings. The values are those of the pair with the highest work of separation less the cost of its two cuts, which is the potential's less what the bare slabs gain in DFT. Band edges are those of the unstrained bulk crystals in HSE06, plus any spin–orbit shift from r²SCAN in VASP, lined up by the atoms' potentials in each slab's middle, and followed to the interface along any field there.", "check_against_measurements": {"summary": "The barriers were compared with published measurements on 249 pairs, whatever face was measured and with a pair's two barriers related by its measured gap, and were 0.45 eV off for electrons and 0.53 for holes (root mean square), with the largest misses on wide gaps. Their differences between two substrates under one metal beat predicting none, though for electrons only narrowly without the gaps of over 5 eV, but those between two metals on one substrate didn't: they were 0.44 eV off against 0.38, though 70% of those measured at 0.2 eV or more had the right sign. The works were compared with those of 62 pairs, mostly from liquid drops on ceramics or glass and then raised by 28% (the median by which the solid metals' calculated surface energies exceed their liquids' measured surface tensions), and were 0.76 J/m² too high on average, most of all on nitrides, SiC and diamond, and their differences were worse than predicting none (1.04 against 0.54 J/m²). The dipole is unchecked. Where two metals' barriers were calculated to differ by 0.65 eV or more, the measured difference was typically a third of that, so a ranking of metals is the calculation's, and may not hold in real contacts. The 25 electron barriers that were calculated at 0.6 eV or less, with 1.5 eV or more for holes, were 0.5 eV too low on average. About a fifth of the library was added after this comparison: most of its magnets, ordered alloys and semimetals, every crystal of over 24 atoms, and those with Pr, Nd or a noble gas. Eleven electron barriers with those metals, seven of them Cr's, were then 0.77 eV off, or 0.43 without Cr on BN, which was 2.2 eV too low. Three more were stopped unfinished.", "properties": {"electron barrier": {"bar": "missed, with an error in a change of substrate of 0.63 eV, against a bar of 0.40 and 1.31 for predicting no change", "least_change_taken_as_resolved": "0.65 eV"}, "hole barrier": {"bar": "missed, with an error in a change of substrate of 0.80 eV, against a bar of 0.40 and 1.71 for predicting no change", "least_change_taken_as_resolved": "0.8 eV"}}, "failed": {"a barrier's change between two metals on one substrate": "an error of 0.44 eV, against a bar of 0.40 and 0.38 for predicting no change", "work of separation": "an error in a change of 1.04 J/m², against a bar of 0.45 and 0.54 for predicting no change"}}, "known_limit": "Against measurements of liquid metals on crystals with a gap, this method's works of separation did worse than predicting no change. They are those of ideal, clean faces, and can be many times the measured ones, above all on diamond, SiC and nitrides. Where our DFT code holds a lanthanide's 4f shell in the core, it uses pslibrary's PAW files with an added f projector. That projector was set by agreement with VASP, so a repeat in VASP isn't wholly independent.", "warnings": ["The 4f electrons of Ho are held in the core, as for a trivalent atom, by pslibrary's PAW files with an added f projector that was set by agreement with VASP.", "Nothing tests how far the two crystals would react in time, or whether this interface could be grown. Other faces, endings or oxygen contents can give very different values."], "caution": "Some of these results are doubtful; see the notes after them.", "substrate": {"formula": "ZrO2", "space_group": "Pca2_1", "lattice_lengths_A": [5.272, 5.064, 5.085], "face": "(210)", "cells_in_the_ending": 1, "outer_planes_before_relaxing": "ZrO, ZrO at 0.3 Å, O₃ at 0.7 Å, O₂ at 1.1 Å", "on_the_relaxed_bare_face": "each element's outermost atom lies at a depth of 0.0 Å for O and 0.7 Å for Zr", "hse06_gap_eV": 5.5, "r2scan_rvv10_gap_without_spin_orbit_coupling_eV": 4.39, "spin_orbit_coupling_included": true, "bare_ionisation_energy_eV": 7.57, "bare_electron_affinity_eV": 2.07}, "film": {"formula": "HoMg", "space_group": "Pm-3m", "lattice_lengths_A": [3.764, 3.764, 3.764], "face": "(110)", "cells_in_the_ending": 1, "outer_planes_before_relaxing": "HoMg, HoMg at 2.7 Å", "on_the_relaxed_bare_face": "each element's outermost atom lies at a depth of 0.0 Å for Mg and 0.3 Å for Ho", "note": "The lattice lengths are the unstrained crystal's, and the bare levels the strained film's.", "bare_work_function_eV": 3.85}, "fit": "3 cells of HoMg(110) on 1 of ZrO₂(210), with [1-10] along [001], in 58.1 Å² and 126 atoms; the film is strained by +1.1% and −4.5% in the plane and −0.2% along its normal", "values": {"electron_barrier_eV": 0.86, "hole_barrier_eV": 4.64, "work_of_separation_J_per_m2": 1.87, "shortest_distance_across_A": 2.08, "interface_dipole_eV": 0.93}, "standard_errors": {}, "definitions": {"electron_barrier_eV": "The substrate's conduction edge less the Fermi level.", "hole_barrier_eV": "The Fermi level less the substrate's valence edge.", "work_of_separation_J_per_m2": "The energy to part the interface into two relaxed slabs, with the film still strained.", "shortest_distance_across_A": "The shortest distance between an atom of the substrate and one of the film.", "interface_dipole_eV": "How far joining raises the film's levels against the substrate's, from where a common vacuum level puts them."}, "search": ["the learned potential PET-MAD, with D3's dispersion, relaxed 32 placings, and has a work of separation of 2.05 J/m² for this one", "ZrO₂ ends, before relaxing and in one cell of its face, in ZrO, ZrO at 0.3 Å, O₃ at 0.7 Å, O₂ at 1.1 Å", "HoMg ends, before relaxing and in one cell of its face, in HoMg, HoMg at 2.7 Å", "the potential has no spin, and was given Y in place of Ho"], "other_endings": [], "bonding": "shortest distance across 2.08 Å (Mg–O, the film's atom first); contacts within 1.17 times their covalent radii and 0.7 Å of both atoms' shortest: Mg–O 6.9 per nm² at 2.08–2.24 Å, Ho–O 6.9 per nm² at 2.20–2.36 Å, Mg–Zr 1.7 per nm² at 2.98 Å, Ho–Zr 1.7 per nm² at 3.20 Å", "structure": {"cell_A": [[5.085, 0.0, 0.0], [0.0, 11.418, 0.0], [0.0, 0.0, 44.8]], "symbols": "O Zr Zr O O O O O O Zr Zr O O Zr Zr O O O O O O Zr Zr O O Zr Zr O O O O O O Zr Zr O O Zr Zr O O O O O O Zr Zr O O Zr Zr O O O O O O Zr Zr O O Zr Zr O O O O O O Zr Zr O O Zr Zr O O O O O O Zr Zr O O Zr Zr O O O O O O Zr Zr O Ho Mg Ho Mg Ho Mg Ho Mg Ho Mg Ho Mg Ho Mg Ho Mg Ho Mg Ho Mg Ho Mg Ho Mg Ho Mg Ho Mg Ho Mg", "substrate_atoms": 96, "positions_from_the_learned_potential_A": [[0.91, 6.38, 6.93], [2.08, 5.04, 7.75], [0.16, 10.7, 7.58], [1.18, 0.81, 6.91], [1.36, 9.08, 7.72], [3.96, 8.96, 7.9], [0.93, 3.41, 7.9], [3.45, 3.36, 7.99], [3.49, 0.03, 8.31], [2.28, 1.73, 8.35], [0.13, 7.46, 8.45], [3.49, 6.18, 8.64], [0.96, 10.99, 9.4], [2.65, 9.58, 9.33], [4.88, 3.67, 9.6], [0.99, 5.55, 9.46], [1.15, 2.08, 10.04], [3.71, 1.99, 10.25], [1.34, 8.08, 10.15], [3.89, 8.02, 10.35], [3.23, 4.45, 10.66], [2.62, 6.39, 10.69], [5.04, 0.49, 10.99], [3.32, 10.7, 10.96], [0.66, 3.89, 11.69], [2.47, 2.77, 11.76], [0.02, 8.29, 12.03], [0.74, 10.19, 12.03], [1.27, 6.56, 12.34], [3.81, 6.48, 12.51], [1.27, 1.2, 12.52], [3.81, 1.11, 12.69], [3.25, 8.91, 12.97], [2.55, 10.82, 13.0], [0.01, 4.96, 13.28], [3.25, 3.83, 13.3], [0.71, 8.34, 14.07], [2.55, 7.21, 14.08], [0.01, 1.35, 14.37], [0.71, 3.26, 14.4], [1.27, 11.06, 14.68], [3.81, 10.97, 14.84], [1.27, 5.69, 14.86], [3.81, 5.61, 15.02], [3.25, 1.98, 15.31], [2.55, 3.9, 15.33], [0.01, 9.46, 15.62], [3.25, 8.33, 15.64], [0.71, 1.41, 16.41], [2.55, 0.28, 16.42], [0.01, 5.84, 16.71], [0.71, 7.75, 16.74], [1.27, 4.13, 17.02], [3.81, 4.04, 17.18], [1.27, 10.18, 17.2], [3.81, 10.1, 17.36], [3.25, 6.47, 17.65], [2.55, 8.39, 17.67], [0.01, 2.53, 17.96], [3.25, 1.4, 17.98], [0.71, 5.9, 18.74], [2.55, 4.77, 18.76], [0.01, 10.33, 19.05], [0.71, 0.83, 19.07], [1.27, 8.62, 19.36], [3.81, 8.54, 19.52], [1.27, 3.26, 19.54], [3.8, 3.18, 19.75], [3.31, 10.97, 20.07], [2.56, 1.44, 19.97], [5.06, 7.0, 20.24], [3.23, 5.83, 20.37], [0.8, 10.44, 21.13], [2.54, 9.26, 21.06], [0.05, 3.37, 21.35], [0.7, 5.3, 21.42], [1.33, 1.73, 21.72], [3.87, 1.62, 21.87], [1.18, 7.78, 21.82], [3.71, 7.64, 21.96], [3.5, 4.13, 22.59], [2.43, 5.99, 22.34], [0.05, 0.1, 22.67], [3.5, 10.12, 22.74], [0.97, 3.58, 23.44], [2.63, 2.32, 23.45], [4.87, 8.04, 23.58], [0.85, 9.76, 23.89], [1.07, 6.51, 24.1], [3.6, 6.33, 24.11], [1.26, 0.89, 24.24], [3.81, 0.71, 24.31], [3.64, 8.76, 25.18], [2.55, 10.53, 24.71], [4.86, 4.78, 24.5], [3.59, 3.19, 25.13], [4.99, 1.96, 37.86], [2.45, 3.87, 37.89], [2.45, 1.97, 35.25], [5.0, 3.87, 35.23], [4.99, 1.96, 32.56], [2.45, 3.87, 32.56], [2.42, 2.04, 29.86], [4.97, 3.77, 29.96], [4.94, 1.56, 26.03], [2.45, 3.77, 26.86], [4.99, 5.77, 37.86], [2.45, 7.67, 37.89], [2.45, 5.77, 35.25], [5.0, 7.67, 35.23], [4.99, 5.77, 32.56], [2.45, 7.67, 32.56], [2.46, 5.78, 29.85], [4.97, 7.72, 30.06], [0.04, 5.78, 27.64], [2.46, 7.0, 25.69], [4.99, 9.58, 37.86], [2.45, 0.06, 37.89], [2.45, 9.58, 35.25], [5.0, 0.06, 35.23], [4.99, 9.58, 32.56], [2.45, 0.06, 32.56], [2.41, 9.51, 29.88], [4.95, 0.12, 29.63], [4.8, 9.3, 27.06], [2.4, 0.06, 27.54]], "relaxed_positions_A": [[0.91, 6.38, 6.93], [2.08, 5.04, 7.75], [0.16, 10.7, 7.58], [1.18, 0.81, 6.91], [1.36, 9.08, 7.72], [3.96, 8.96, 7.9], [0.93, 3.41, 7.9], [3.45, 3.36, 7.99], [3.49, 0.03, 8.31], [2.28, 1.73, 8.35], [0.13, 7.46, 8.45], [3.49, 6.18, 8.64], [0.96, 10.99, 9.4], [2.65, 9.58, 9.33], [4.88, 3.67, 9.6], [0.99, 5.55, 9.46], [1.15, 2.08, 10.04], [3.71, 1.99, 10.25], [1.34, 8.08, 10.15], [3.89, 8.02, 10.35], [3.23, 4.45, 10.66], [2.62, 6.39, 10.69], [5.04, 0.49, 10.99], [3.32, 10.7, 10.96], [0.66, 3.89, 11.69], [2.47, 2.77, 11.76], [0.02, 8.29, 12.03], [0.74, 10.19, 12.03], [1.27, 6.56, 12.34], [3.81, 6.48, 12.51], [1.27, 1.2, 12.52], [3.81, 1.11, 12.69], [3.25, 8.91, 12.97], [2.55, 10.82, 13.0], [0.01, 4.96, 13.28], [3.25, 3.83, 13.3], [0.71, 8.34, 14.07], [2.55, 7.21, 14.08], [0.01, 1.35, 14.37], [0.71, 3.26, 14.4], [1.27, 11.06, 14.68], [3.81, 10.97, 14.84], [1.27, 5.69, 14.86], [3.81, 5.61, 15.02], [3.25, 1.98, 15.31], [2.55, 3.9, 15.33], [0.01, 9.46, 15.62], [3.25, 8.33, 15.64], [0.71, 1.41, 16.41], [2.55, 0.28, 16.42], [0.01, 5.84, 16.71], [0.71, 7.75, 16.74], [1.27, 4.13, 17.02], [3.81, 4.04, 17.18], [1.27, 10.18, 17.2], [3.81, 10.1, 17.36], [3.25, 6.47, 17.65], [2.55, 8.39, 17.67], [0.01, 2.53, 17.96], [3.25, 1.4, 17.98], [0.71, 5.9, 18.74], [2.55, 4.77, 18.76], [0.01, 10.33, 19.05], [0.71, 0.83, 19.07], [1.27, 8.62, 19.36], [3.81, 8.54, 19.52], [1.27, 3.26, 19.54], [3.81, 3.17, 19.73], [3.27, 10.97, 20.0], [2.55, 1.45, 20.01], [5.07, 7.01, 20.29], [3.24, 5.85, 20.33], [0.75, 10.42, 21.11], [2.54, 9.26, 21.09], [0.03, 3.38, 21.39], [0.71, 5.29, 21.39], [1.31, 1.71, 21.71], [3.85, 1.61, 21.87], [1.22, 7.77, 21.82], [3.76, 7.66, 22.01], [3.42, 4.09, 22.52], [2.48, 5.99, 22.35], [0.01, 0.08, 22.68], [3.37, 10.23, 22.7], [0.88, 3.53, 23.45], [2.6, 2.33, 23.48], [4.94, 7.95, 23.71], [0.76, 9.77, 23.87], [1.13, 6.34, 23.95], [3.61, 6.26, 24.14], [1.23, 0.89, 24.24], [3.78, 0.71, 24.31], [3.51, 8.74, 25.11], [2.5, 10.54, 24.71], [4.89, 4.77, 24.63], [3.58, 3.18, 25.15], [4.91, 1.92, 37.84], [2.37, 3.82, 37.87], [2.37, 1.92, 35.24], [4.92, 3.82, 35.22], [4.91, 1.92, 32.54], [2.37, 3.82, 32.54], [2.39, 1.99, 29.89], [4.95, 3.72, 29.91], [4.9, 1.52, 26.02], [2.43, 3.72, 26.89], [4.91, 5.72, 37.84], [2.37, 7.63, 37.87], [2.37, 5.72, 35.24], [4.92, 7.63, 35.22], [4.91, 5.72, 32.54], [2.37, 7.63, 32.54], [2.45, 5.75, 29.81], [4.95, 7.68, 30.05], [0.08, 5.77, 27.66], [2.41, 6.95, 25.69], [4.91, 9.53, 37.84], [2.37, 0.02, 37.87], [2.37, 9.53, 35.24], [4.92, 0.02, 35.22], [4.91, 9.53, 32.54], [2.37, 0.01, 32.54], [2.38, 9.42, 29.86], [4.91, 0.03, 29.6], [4.71, 9.15, 26.99], [2.37, 0.02, 27.55]], "largest_force_eV_per_A": 0.032}, "notes_on_the_results": {"warnings": ["The joined cell has rearranged, moving an atom of Mg in HoMg by 1.7 Å, and another search could end elsewhere."]}, "run_times": ["structure search with the learned potential PET-MAD and D3 (126 atoms): 383 s on 16 vCPUs (AMD EPYC).", "r²SCAN+rVV10 potentials and edges of a bulk crystal in our DFT code (12 atoms): 8 s on 16 vCPUs (Intel Xeon).", "HSE06 band edges of a bulk crystal in our DFT code (12 atoms): 8 s on 16 vCPUs (AMD EPYC).", "r²SCAN+rVV10 relaxation of a slab in our DFT code, 3 runs (30 to 126 atoms): 87 to 585 s each on 16 vCPUs (AMD EPYC, Intel Xeon).", "r²SCAN+rVV10 single point of a slab in our DFT code, 3 runs (30 to 126 atoms): 42 to 254 s each on 16 vCPUs (AMD EPYC)."]}